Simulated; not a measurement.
{"series": "Adsorption of H2O on AlN(0001)", "what_changes": "how the surface is ended", "about": "These values are gathered from the members' own records, and the series may have further members that aren't given here. A pair of members is compared in the methods that have both. The methods disagree on it if two put it in opposite orders, each by more than any stated margin, and it's otherwise too close to tell if one is within that margin. Signs are counted likewise. A percentage is null where the mean size is within the margin. Agreement between methods doesn't show that they're right.", "quantities": [{"quantity": "adsorption energy, in eV", "methods_and_checks": ["Plane-wave PAW DFT, with one adsorbate in a periodic slab's cell. A learned potential proposed the poses, r²SCAN+rVV10 relaxed the best, and the other functionals took its lowest structure, which they relaxed again on metals and left as it was elsewhere, so another form may be lower in them. Each value is for the lowest structure found in which the adsorbate stays whole, counted from the clean slab and the free adsorbate, and is negative for binding. A member that reacted in every start, or in effect in its lowest structure, is missing. Reactions weren't searched for and no barrier was calculated, so a member with no remark on a lower product may be only metastable too. Members can also differ in their cell, as each one's coverage shows, and unlike surfaces in their slab's thickness and in how fully they're ended."], "members": [{"member": "AlN(0001), with three F for every four top Al atoms", "note": "1.0 per nm²; O bonded to the surface's Al at 1.85 Å, hydrogen-bonded, with 3 Al–F bonds of the slab opened; its class is unchecked against measurements", "r²SCAN+rVV10": -2.35, "rev-vdW-DF2": -2.04, "RPBE-D3": -1.98, "HSE06-D3": -2.28, "ωB97M-V": -2.19}, {"member": "AlN(0001), with NH₂ on three in four of the top Al atoms and NH₃ on the rest", "note": "1.0 per nm²; hydrogen-bonded; its class is unchecked against measurements", "r²SCAN+rVV10": -0.36, "rev-vdW-DF2": -0.31, "RPBE-D3": -0.32, "HSE06-D3": -0.33, "ωB97M-V": -0.32}, {"member": "AlN(0001), with OH on three in four of the top Al atoms and H₂O on the rest", "note": "1.0 per nm²; O bonded to the surface's H at 1.11 Å, hydrogen-bonded; counted from a metastable form of the clean slab; its class is unchecked against measurements", "r²SCAN+rVV10": -0.83, "rev-vdW-DF2": -0.75, "RPBE-D3": -0.65, "HSE06-D3": -0.79, "ωB97M-V": -0.63}], "agreement": {"margin": 0.05, "all methods": {"on_each_member's_sign": {"agree": 3, "disagree": 0}, "on_each_pair's_order": {"agree": 3, "disagree": 0}}, "rev-vdW-DF2 against r²SCAN+rVV10": {"on_each_member's_sign": {"agree": 3, "disagree": 0}, "on_each_pair's_order": {"agree": 3, "disagree": 0}, "mean_difference": 0.147, "mean_absolute_difference_as_percent_of_the_mean_size": 12.4, "mean_absolute_difference_in_changes_between_members_as_percent_of_their_mean_size": 13.1}, "RPBE-D3 against r²SCAN+rVV10": {"on_each_member's_sign": {"agree": 3, "disagree": 0}, "on_each_pair's_order": {"agree": 3, "disagree": 0}, "mean_difference": 0.197, "mean_absolute_difference_as_percent_of_the_mean_size": 16.7, "mean_absolute_difference_in_changes_between_members_as_percent_of_their_mean_size": 16.6}, "HSE06-D3 against r²SCAN+rVV10": {"on_each_member's_sign": {"agree": 3, "disagree": 0}, "on_each_pair's_order": {"agree": 3, "disagree": 0}, "mean_difference": 0.0467, "mean_absolute_difference_as_percent_of_the_mean_size": 4.0, "mean_absolute_difference_in_changes_between_members_as_percent_of_their_mean_size": 2.0}, "ωB97M-V against r²SCAN+rVV10": {"on_each_member's_sign": {"agree": 3, "disagree": 0}, "on_each_pair's_order": {"agree": 3, "disagree": 0}, "mean_difference": 0.133, "mean_absolute_difference_as_percent_of_the_mean_size": 11.3, "mean_absolute_difference_in_changes_between_members_as_percent_of_their_mean_size": 8.0}}}]}